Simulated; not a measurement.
{"property": "nucleation of a metal on a surface: a small cluster", "metal": "Ta", "atoms": 2, "substrate": "W(110), with half a layer of O in threefold hollows (2×1)", "series": ["Ta clusters on W(110), with half a layer of O in threefold hollows (2×1), by the number of atoms", "Clusters of 2 atoms on W(110), with half a layer of O in threefold hollows (2×1), by the metal", "Clusters of 2 Ta atoms, by the substrate"], "slab": "The slab was cut from the bulk crystal, with 4 atomic layers. The lowest 2 are held at the bulk's places. Its cell has 72 atoms.", "method": "Plane-wave PAW DFT, with a dipole correction, a 3×3 k-mesh and 0.15 eV of Gaussian smearing, from which the energies are extrapolated to none. r²SCAN+rVV10 (cutoff 570 eV) chose the structures. RPBE (510 eV) and PBEsol (510 eV) relaxed those again wherever they give a value, with no wider search. All are on r²SCAN+rVV10's lattice. In the DFT code each final energy had a search for lower electronic states with collinear spins, which doesn't try every magnetic order. There is no spin–orbit, zero-point or thermal term, and no vibrations were calculated. The free atom is in each method's lowest state, which needn't be the real atom's.", "search": "The learned potentials PET-MAD-S v1.6.0 and PET-OMat-S v1.0.0 (with D3) and a third one relaxed 430 random, grown and altered starts, and any that split or came within 4.3 Å of its periodic image was dropped. r²SCAN+rVV10 at 450 eV on a 2×2 k-mesh shifted off Γ began to relax 8 of their low structures, and went on with 3, of which 2 had the full settings. A potential also chose some of the relaxations' steps, but every structure here ends on DFT's own forces (at most 0.06 eV/Å, or 0.08 in the other relaxed methods).", "definitions": "On the learned potentials most of this metal's clusters break bonds of this surface, so flat and heaped ones aren't compared. The energies are of the lowest structure that was met by relaxing clusters onto the surface, and include any reaction, so the binding against free atoms is only a lower bound. A positive binding is a gain.", "known_errors": "This method missed our own marks against measurements. In r²SCAN+rVV10, dimers' binding on metals had a median error of 47% (0.09 eV; always guessing the measured median gives 34%), too strong in 6 of 14, with the right sign in 10 of 11 changes over 0.1 eV. Lone atoms' binding, nearly all on metals, had a median error of 26% (0.53 eV; always guessing the measured median gives 15%), too strong in 21 of 26, with the right sign in 48 of 62 changes over 0.1 eV. Whether the flat cluster of six is the lower gave the observed wetting in 50 of 59 pairs, and wrongly said 'wets' in 9 and 'does not wet' in 0, while guessing that metals alone are wetted gets 50. No nitride, silica or passivated face was among these. A search of twice the effort from another seed, on 5 random pairs of this sort, ended over 0.1 eV lower for 3 of 10 structures and as much higher for 1 (by at most 0.6 eV, or 4% of that one's binding against free atoms).", "doubts": ["Some of these results are doubtful; see the notes after them."], "energies_eV": {"binding per atom, against lone adatoms": {"r²SCAN+rVV10": 1.0, "RPBE": 1.01, "PBEsol": 0.97}, "energy per atom over the bulk metal": {"r²SCAN+rVV10": 0.24, "RPBE": 0.06, "PBEsol": 0.31}, "binding per atom, against free atoms": {"r²SCAN+rVV10": 8.07, "RPBE": 7.42, "PBEsol": 8.62}}, "agreement_on_the_sign": {"binding per atom, against lone adatoms": "all 3 methods agree"}, "structures_in_r²SCAN+rVV10": {"surface_cell_ang": [[10.95, 0.0], [-3.65, 10.32]], "lowest": {"shape": "a line", "distances_between_neighbours_ang": [2.81], "each_atom's_nearest_in_the_slab_ang": ["O 1.87, O 1.92", "O 1.93, O 2.04"], "heights_over_the_clean_slab's_highest_atom_but_H_ang": [1.07, 0.88], "slab_bonds_parted": {"O–W": 5}, "largest_move_of_a_slab_atom_but_H_ang": 2.36, "bader_charge_e": 2.63, "atoms'_Hirshfeld_moments_muB": [0.0, 0.0], "moment_of_the_cell_muB": 0.0, "work_function_eV": 4.56, "binding_within_the_cluster_lifted_off_and_frozen_eV": 2.42, "binding_of_that_frozen_cluster_to_the_slab_eV": 13.71, "distance_to_its_periodic_image_ang": 8.2, "atoms_from_its_middle_ang": ["Ta 0.43 -1.33 0.10", "Ta -0.43 1.33 -0.10"], "nearest_slab_atoms_ang": ["O -0.42 -2.98 -0.10", "O 0.05 0.10 1.31", "O -0.75 3.22 -0.81", "W 0.61 2.43 -2.26", "W -1.30 -0.18 -2.11", "W 1.43 -0.18 -2.10", "W -0.51 -2.79 -2.09", "W -2.26 2.41 -2.16", "W 2.34 -2.75 -2.10"]}}, "lone_adatom": {"binding_against_the_free_atom_eV": {"r²SCAN+rVV10": 7.06, "RPBE": 6.41, "PBEsol": 7.65}, "in_r²SCAN+rVV10": {"each_atom's_nearest_in_the_slab_ang": ["O 1.83, O 2.08"], "heights_over_the_clean_slab's_highest_atom_but_H_ang": [0.82], "slab_bonds_parted": {"O–W": 2}, "largest_move_of_a_slab_atom_but_H_ang": 1.63, "bader_charge_e": 1.27, "atoms'_Hirshfeld_moments_muB": [0.0], "moment_of_the_cell_muB": 0.0, "work_function_eV": 4.63}}, "free_atom's_unpaired_electrons": {"r²SCAN+rVV10": 3.0, "RPBE": 3.0, "PBEsol": 3.0}, "bulk_metal_cohesive_energy_eV": {"r²SCAN+rVV10": 8.3, "RPBE": 7.48, "PBEsol": 8.93}, "clean_slab_in_r²SCAN+rVV10": {"work_function_eV": 5.13}, "notes_on_the_results": {"doubts": ["On the learned potentials, bonds of the slab parted under 96% of the clusters of four that were let down on it. Such structures are many, so a lower one may well have been missed, for the lone adatom too."]}, "run_times": ["relaxations with a learned potential, and not DFT, 3 runs (73 to 74 atoms): 6 to 19 s each on one shared H100.", "search for a cluster's structures on the learned potential PET-MAD-S v1.6.0, 2 runs (73 to 74 atoms): 258 to 1,040 s each on 8 vCPUs (AMD EPYC).", "search for a cluster's structures on the learned potential PET-OMat-S v1.0.0, 2 runs (73 to 74 atoms): 210 to 506 s each on 8 vCPUs (Intel Xeon).", "r²SCAN+rVV10 points of a first look at a cluster, in the DFT code, 11 runs (73 to 74 atoms): 10 to 12 s each on one H100.", "r²SCAN+rVV10 points of a first look at a cluster (first steps chosen on PET-MAD-S v1.6.0, corrected to them), in the DFT code, 3 runs (73 to 74 atoms): 18 to 24 s each on one H100.", "r²SCAN+rVV10 points of a first look at a cluster (first steps chosen on PET-OMat-S v1.0.0, corrected to them), in the DFT code, 2 runs (73 to 74 atoms): 15 to 17 s each on one H100.", "r²SCAN+rVV10 points that relax a cluster (first steps chosen on PET-OMat-S v1.0.0, corrected to them), in the DFT code (74 atoms): 20 s on one H100.", "r²SCAN+rVV10 points that relax a cluster, with the search for lower states, in the DFT code, 2 runs (73 to 74 atoms): 53 to 57 s each on one H100.", "r²SCAN+rVV10 points that relax a cluster, with the search for lower states (first steps chosen on PET-OMat-S v1.0.0, corrected to them), in the DFT code (74 atoms): 50 s on one H100.", "RPBE points that relax a cluster, with the search for lower states, in the DFT code, 2 runs (73 to 74 atoms): 29 to 31 s each on one H100.", "PBEsol points that relax a cluster, with the search for lower states, in the DFT code, 2 runs (73 to 74 atoms): 30 to 32 s each on one H100.", "r²SCAN+rVV10 single points of a cluster lifted off its slab, with the search for lower states, in the DFT code (2 atoms): 17 s on one H100.", "r²SCAN+rVV10 relaxation of a clean slab (72 atoms): 1,632 s on 16 vCPUs (Intel Xeon).", "test of whether clusters break a slab's bonds, on the learned potential PET-MAD-S v1.6.0 (76 atoms): 221 s on 4 vCPUs (Intel Xeon).", "test of whether clusters break a slab's bonds, on the learned potential PET-OMat-S v1.0.0 (76 atoms): 155 s on 4 vCPUs (Intel Xeon).", "drawing of a cluster's random starts, 5 runs (73 to 75 atoms): 2 to 4 s each on 4 vCPUs (Intel Xeon).", "RPBE relaxation of a clean slab, 2 runs (72 atoms): 111 to 597 s each on 16 vCPUs (Intel Xeon).", "PBEsol relaxation of a clean slab, 2 runs (72 atoms): 80 to 734 s each on 16 vCPUs (AMD EPYC, Intel Xeon).", "r²SCAN+rVV10 single point of a clean slab, with the search for lower states, in the DFT code (72 atoms): 975 s on 16 vCPUs (AMD EPYC).", "r²SCAN+rVV10 states of a free atom in the DFT code (1 atoms): 64 s on 8 vCPUs (AMD EPYC).", "r²SCAN+rVV10 relaxation of a bulk metal in the DFT code (1 atoms): 18 s on 8 vCPUs (AMD EPYC).", "RPBE single point of a clean slab, with the search for lower states, in the DFT code (72 atoms): 310 s on 16 vCPUs (AMD EPYC).", "RPBE states of a free atom in the DFT code (1 atoms): 22 s on 8 vCPUs (AMD EPYC).", "RPBE relaxation of a bulk metal in the DFT code (1 atoms): 14 s on 8 vCPUs (AMD EPYC).", "PBEsol single point of a clean slab, with the search for lower states, in the DFT code (72 atoms): 642 s on 16 vCPUs (AMD EPYC).", "PBEsol states of a free atom in the DFT code (1 atoms): 22 s on 8 vCPUs (AMD EPYC).", "PBEsol relaxation of a bulk metal in the DFT code (1 atoms): 12 s on 8 vCPUs (AMD EPYC)."]}